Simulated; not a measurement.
{"film": "amorphous In–Zn oxide (In:Zn = 1:2)", "defect": "one H in an oxygen vacancy", "series": "Single H atoms in oxygen vacancies in amorphous In–Zn oxide (In:Zn = 1:2), from site to site", "method": "Plane-wave PAW DFT in our DFT code, at the one k-point (¼, ¼, ¼) and at the film's own fixed lattice. r²SCAN found the structures, with the middle of a smooth cutoff at 330 eV in the searches and then at 540 eV. HSE06, DD-PBE0 and HISS are single points at those structures, at 510 eV. DD-PBE0 has 1/ε∞ = 0.249 of exact exchange, by the film's calculated ε∞, and HISS is a double range-separated hybrid. An even number of electrons was relaxed without spin, and then tested for a lower magnetic state in r²SCAN, but in the hybrids only at saddles with a narrow gap. \"HSE06, relaxed\" is no single point, but has each structure converged again in HSE06. At each charge DFT relaxed starting structures about the site, and for a full shell that stayed there a learned potential proposed more. The lowest form at the site was taken, which needn't be the lowest in the cell. Where hops were searched, it then settled, step by step, into any lower minimum that it reaches with its electrons kept, either over less than 0.2 eV or, if that minimum is no hop away, by a way no higher than its lowest hop. Values are for the settled form unless they say otherwise. Only forms with the H on metal were searched, and a hydroxyl beside trapped electrons may lie lower. Further electrons count as the defect's if a metal within 4.2 Å of the H has a good share of them, so their trap may be a new bond beside it. Some starts at −1 moved metals or an O by 1 to 3 Å to make room for one, and how fast such a form arises is unknown. The learned potential followed up only the first round of those starts, and only where that gave a new or lower form. A hop moves an O or H by over 1.5 Å to another site, or changes what an H is bonded to. It keeps any trapped electrons at every minimum and saddle on its way, and in r²SCAN has a barrier back of at least 0.15 eV. Its barrier is r²SCAN's highest saddle over the start, with no zero-point energy or correction for images. Where it has several, those within 0.1 eV of that one were tested too, and some lower ones, as where its prefactor is large. Its rate adds the waiting time over any of them that lengthens the wait by a quarter or more in some method. An untested one may still be the slowest. A rate is along that one way, and counts no time in any minimum but the start. A hop's end may fall further. A single hop may be undone, so these aren't the activation energies of diffusion. Climbing-image nudged elastic bands (NEBs) ran towards the likeliest neighbouring minima. A saddle was sought at each hump, and any that converged was relaxed down both sides, until saddles, or NEBs with no hump, joined the two ends, or a few rounds had run. The lowest hops found are given, with each sort of end in turn. Rates are from harmonic transition-state theory with quantum modes and no thermal expansion, times Skodje and Truhlar's tunnelling factor for a parabolic barrier. A prefactor is one saddle's rate divided by exp(−barrier/kT), so it includes the zero-point energy, which the barrier leaves out. Every method's rate has r²SCAN's prefactor, in which any other mode within 15 cm⁻¹ of zero counts as 15. The modes are the whole cell's, at the lower cutoff. Structures and charges are r²SCAN's. In, Ga and Zn count as bonded to O within 2.65, 2.35 and 2.5 Å, and to H within 2.45, 2.2 and 2.25. A bond to O is broken or made if it passes that by 0.15 Å on both sides. Coordinates are in Å from the O, the vacant site, the H or the middle of two H.", "film's_making": "The film is modelled by 7 cubic, periodic and stoichiometric cells of 156 atoms, with no surface and no hydrogen of their own. A learned potential cooled each from a melt, at 10 K/ps from 1,900 to 700 K, at no pressure. 1 more of this film's cells was dropped for beginning to crystallise. r²SCAN relaxed the cells to zero pressure, though a cube keeps a shear stress of about 1 GPa, and aged them: it put a vacancy (neutral, and +2) or a proton at each O, or a hydride beside each metal atom, relaxed, undid that and relaxed again, and kept any form that was over 0.04 eV lower with no O–O or metal–metal bond. A wider search can still find lower ones. A sputtered or ALD film isn't made so, and its structure may differ.", "known_errors": "At 34 sites r²SCAN's search was repeated with twice the effort and another seed. Of their 50 lowest barriers, 37 stayed within 0.05 eV. The rest moved by a median of 24%, and three several-fold, mostly as the defect began in another form. At the full cutoff and with opposite finite differences, 12 hops' r²SCAN prefactors moved by 0.08 of a decade (root mean square; 20%), but the harmonic approximation itself wasn't tested. Converged again in cells eight times as large, in r²SCAN at the lower cutoff, 61 barriers moved by 0.10 eV (root mean square; 12% of their mean), and most where the defect rearranges the film widely. Nine more had saddles whose filled level lay over r²SCAN's conduction edge or within 0.3 eV of it, and at least four of those ionised. Even with their electrons kept at the defect, the nine fell by 25% on average (17% in HSE06 at those structures), and two by over 75%. At the same structures, 31 r²SCAN barriers differed in VASP by 0.05 eV (root mean square; 6%). Against the RPA at the same structures, 36 barriers of defects with H were on average 12% lower in r²SCAN, and 7 to 8% in HSE06 and DD-PBE0, while HISS's scattered by 12%. For 24 of bare vacancies, the root mean square difference was 5% in HSE06 and DD-PBE0, 10% in r²SCAN and 14% in HISS.", "lab_check": "We found no measured barrier or rate that is known to be this defect's, so these values are unchecked. Models of films' anneals and transistors' drift that were built on like calculations have missed their tests against measurements.", "cell": {"atoms": "In24 Zn48 O84", "side_Å": 12.48, "film's_density_g/cm³": 6.17}, "site": "cell 5, site 111 (InZn3), an O that was chosen at random, apart from its cell's others", "charges": [{"charge": "+1", "start": {"vacant_O_site_in_the_perfect_film": {"its_metals_(and_how_many_O_each_has)": "Zn at 1.92 Å (4 O), Zn at 1.99 Å (4 O), Zn at 2.06 Å (4 O), In at 2.28 Å (6 O)", "Bader_charge_e": -1.29, "electron's_potential_energy_over_the_mean_at_O_eV": -0.21}, "hydrogen_is": "H on metal", "hydrogen": [{"nearest_O_Å": 2.741, "its_metals": "Zn at 1.63 Å (3 O), Zn at 1.72 Å (3 O)", "Bader_charge_e": -0.41}]}, "search": "65 relaxations at neighbouring places, 40 NEBs and 43 saddles", "ionising": "It can give electrons to the conduction band, as it becomes a hydroxyl. In r²SCAN the lowest such way found has its top 2.21 eV over the start. That is only an upper bound, and has no rate, since the band lies well over its true edge at this k-point.", "hops": [{"hop": "from H on metal to a hydroxyl", "saddles_on_the_way": 4, "H_moves_Å": [1.91], "film's_change": {"furthest_move": "O by 1.35 Å", "move_over_0.5_Å": "5 O and 5 Zn", "bonds_broken": "1 In–O and 9 Zn–O", "bonds_made": "1 In–O and 6 Zn–O"}, "saddle": {"its_unstable_mode_moves_most": "H", "hydrogen": [{"nearest_O_Å": 1.421, "next_O_Å": 2.71, "between_those_O_Å": 3.05, "nearest_O's_metals": "Zn at 1.94 Å (4 O), Zn at 1.98 Å (4 O), In at 2.07 Å (5 O)", "its_metals": "Zn at 1.78 Å (3 O), Zn at 1.94 Å (3 O)", "Bader_charge_e": -0.01}], "atoms_within_3.5_Å_of_the_moving_H_xyz": "H 0.00 0.00 0.00; O 1.07 0.91 0.23; Zn -1.31 -0.50 1.08; Zn -0.02 -1.87 -0.52; Zn 2.32 -0.34 1.12; O 1.70 -2.07 0.45; Zn 1.80 1.49 -1.47; O -0.70 1.07 2.58; In 0.44 2.45 1.47; In -1.78 1.85 -1.45; O -0.57 -1.95 2.31; O -1.57 2.61 0.49; O 0.29 2.58 -1.99; O 0.47 -2.22 -2.39; O -1.96 0.19 -2.79; Zn 0.10 -0.51 3.39; O 2.69 -0.08 -2.16; O -3.06 -0.10 1.70", "imaginary_wavenumber_cm⁻¹": 1208}, "end": {"hydrogen_is": "a hydroxyl", "hydrogen": [{"nearest_O_Å": 0.99, "next_O_Å": 2.87, "between_those_O_Å": 3.09, "nearest_O's_metals": "Zn at 2.02 Å (4 O), Zn at 2.03 Å (4 O), In at 2.14 Å (6 O)", "Bader_charge_e": 0.51}], "trapped_electrons": {"of_the_highest_filled_level": "Zn with 2 O has 20% (and gains 0.66 e), Zn with 3 O has 13% (and gains 0.34 e)", "closest_of_those_metals": "Zn–Zn at 2.39 Å, against 2.85 in the perfect film"}}, "end_over_the_start_eV": {"r²SCAN": 0.33, "HSE06": 0.27, "DD-PBE0": 0.28, "HISS": 0.46, "HSE06, relaxed": 0.27}, "barrier_eV": {"r²SCAN": 0.88, "HSE06": 0.88, "DD-PBE0": 0.89, "HISS": 1.07, "HSE06, relaxed": 0.89}, "barrier's_range_across_methods": {"eV": 0.2, "percent_of_their_mean": 21}, "zero-point_change_eV": -0.1, "rates": {"100 °C": {"prefactor_THz": 980.0, "log10_of_the_rate_per_second": {"r²SCAN": 3.1, "HSE06": 3.1, "DD-PBE0": 3.0, "HISS": 0.5, "HSE06, relaxed": 3.0}, "range_in_decades": 2.6, "H's_rate_over_D's": 3.7}, "250 °C": {"prefactor_THz": 310.0, "log10_of_the_rate_per_second": {"r²SCAN": 6.0, "HSE06": 6.0, "DD-PBE0": 5.9, "HISS": 4.2, "HSE06, relaxed": 6.0}, "range_in_decades": 1.9, "H's_rate_over_D's": 2.2}, "400 °C": {"prefactor_THz": 200.0, "log10_of_the_rate_per_second": {"r²SCAN": 7.7, "HSE06": 7.7, "DD-PBE0": 7.6, "HISS": 6.3, "HSE06, relaxed": 7.7}, "range_in_decades": 1.5, "H's_rate_over_D's": 1.8}}}, {"hop": "from H on metal to a hydroxyl", "saddles_on_the_way": 2, "H_moves_Å": [1.36], "film's_change": {"furthest_move": "O by 1.32 Å", "move_over_0.5_Å": "5 O and 1 Zn", "bonds_broken": "1 In–O and 6 Zn–O", "bonds_made": "1 In–O and 4 Zn–O"}, "saddle": {"its_unstable_mode_moves_most": "H", "hydrogen": [{"nearest_O_Å": 1.407, "next_O_Å": 2.85, "between_those_O_Å": 3.08, "nearest_O's_metals": "In at 2.10 Å (5 O), In at 2.11 Å (5 O)", "its_metals": "Zn at 1.84 Å (2 O), Zn at 1.92 Å (3 O)", "Bader_charge_e": 0.03}], "atoms_within_3.5_Å_of_the_moving_H_xyz": "H 0.00 0.00 0.00; O -0.31 0.61 -1.23; Zn -0.07 -0.08 1.83; Zn 1.31 -1.36 0.31; In -0.37 2.53 -0.37; O 1.58 -1.79 -1.55; In 0.86 -0.19 -2.79; O -0.04 -2.96 0.38; O 2.31 1.48 1.24; Zn -2.92 0.30 -0.97; O -1.65 0.57 2.68; O -3.03 -1.27 0.13; O -2.59 2.04 -0.16; Zn -1.86 -2.58 0.91", "imaginary_wavenumber_cm⁻¹": 1208}, "end": {"hydrogen_is": "a hydroxyl", "hydrogen": [{"nearest_O_Å": 0.987, "next_O_Å": 2.77, "between_those_O_Å": 3.07, "nearest_O's_metals": "In at 2.15 Å (5 O), In at 2.17 Å (5 O)", "Bader_charge_e": 0.52}], "trapped_electrons": {"of_the_highest_filled_level": "Zn with 2 O has 18% (and gains 0.56 e), Zn with 3 O has 11% (and gains 0.31 e)", "closest_of_those_metals": "Zn–Zn at 2.41 Å, against 2.85 in the perfect film"}}, "end_over_the_start_eV": {"r²SCAN": 0.65, "HSE06": 0.68, "DD-PBE0": 0.7, "HISS": 1.02, "HSE06, relaxed": 0.66}, "barrier_eV": {"r²SCAN": 1.14, "HSE06": 1.22, "DD-PBE0": 1.23, "HISS": 1.54, "HSE06, relaxed": 1.22}, "barrier's_range_across_methods": {"eV": 0.4, "percent_of_their_mean": 31}, "zero-point_change_eV": -0.15, "rates": {"100 °C": {"prefactor_THz": 64000.0, "log10_of_the_rate_per_second": {"r²SCAN": 1.4, "HSE06": 0.4, "DD-PBE0": 0.2, "HISS": -3.9, "HSE06, relaxed": 0.3}, "range_in_decades": 5.4, "H's_rate_over_D's": 3.8}, "250 °C": {"prefactor_THz": 18000.0, "log10_of_the_rate_per_second": {"r²SCAN": 5.3, "HSE06": 4.5, "DD-PBE0": 4.4, "HISS": 1.5, "HSE06, relaxed": 4.5}, "range_in_decades": 3.8, "H's_rate_over_D's": 2.2}, "400 °C": {"prefactor_THz": 11000.0, "log10_of_the_rate_per_second": {"r²SCAN": 7.5, "HSE06": 6.9, "DD-PBE0": 6.8, "HISS": 4.5, "HSE06, relaxed": 6.9}, "range_in_decades": 3.0, "H's_rate_over_D's": 1.8}}, "notes": ["At the end, in r²SCAN, the highest filled level lies over the conduction edge or within 0.3 eV of it, so in a larger cell the band may take its electrons.", "Its prefactor is unusually large, as the modes are much softer at the saddle. The harmonic rate may be too high, or another of its saddles may limit it."]}, {"hop": "H moves among the metals", "saddles_on_the_way": 1, "H_moves_Å": [3.89], "film's_change": {"furthest_move": "O by 1.08 Å", "move_over_0.5_Å": "4 O and 2 Zn", "bonds_broken": "1 In–O and 2 Zn–O", "bonds_made": "1 In–O and 2 Zn–O"}, "saddle": {"its_unstable_mode_moves_most": "H", "hydrogen": [{"nearest_O_Å": 2.352, "its_metals": "Zn at 1.63 Å (3 O), Zn at 1.66 Å (2 O)", "Bader_charge_e": -0.41}], "atoms_within_3.5_Å_of_the_moving_H_xyz": "H 0.00 0.00 0.00; Zn -0.03 0.05 1.62; Zn 0.15 1.41 -0.86; O 0.03 -2.30 -0.47; Zn -1.70 -1.73 0.21; O -2.31 -0.34 -0.92; In 2.54 -0.19 0.07; O 1.88 1.76 -0.07; O -0.48 1.08 -2.58; O -1.29 1.49 2.05; O 1.80 -0.20 2.20; O -1.19 -1.41 2.25; O 2.05 -0.42 -2.08; Zn 0.71 -1.95 -2.27", "imaginary_wavenumber_cm⁻¹": 49}, "end": {"hydrogen_is": "H on metal", "hydrogen": [{"nearest_O_Å": 2.343, "its_metals": "Zn at 1.69 Å (3 O), Zn at 1.69 Å (3 O), In at 2.30 Å (5 O)", "Bader_charge_e": -0.45}]}, "end_over_the_start_eV": {"r²SCAN": 2.14, "HSE06": 2.2, "DD-PBE0": 2.2, "HISS": 2.39, "HSE06, relaxed": 2.19}, "barrier_eV": {"r²SCAN": 2.3, "HSE06": 2.32, "DD-PBE0": 2.32, "HISS": 2.38, "HSE06, relaxed": 2.32}, "barrier's_range_across_methods": {"eV": 0.08, "percent_of_their_mean": 4}, "zero-point_change_eV": -0.01, "rates": {"100 °C": {"prefactor_THz": 110.0, "log10_of_the_rate_per_second": {"r²SCAN": -17.0, "HSE06": -17.3, "DD-PBE0": -17.4, "HISS": -18.2, "HSE06, relaxed": -17.3}, "range_in_decades": 1.1, "H's_rate_over_D's": 0.9}, "250 °C": {"prefactor_THz": 120.0, "log10_of_the_rate_per_second": {"r²SCAN": -8.1, "HSE06": -8.3, "DD-PBE0": -8.3, "HISS": -8.9, "HSE06, relaxed": -8.3}, "range_in_decades": 0.8, "H's_rate_over_D's": 0.9}, "400 °C": {"prefactor_THz": 130.0, "log10_of_the_rate_per_second": {"r²SCAN": -3.1, "HSE06": -3.2, "DD-PBE0": -3.3, "HISS": -3.7, "HSE06, relaxed": -3.2}, "range_in_decades": 0.6, "H's_rate_over_D's": 0.9}}, "notes": ["In HISS there is little or no barrier back, so the end wouldn't last."]}]}], "note_on_the_runs": "A run of rough relaxations has up to four, with the time of all and the steps of the longest.", "run_times": ["rough r²SCAN relaxations of a search, in our DFT code, 18 runs (156 atoms): 223 to 425 s each on 8 vCPUs (AMD EPYC).", "rough r²SCAN bands, with their saddles and descents, in our DFT code, 40 runs (156 atoms): 60 to 2,144 s each on 8 vCPUs (AMD EPYC, Intel Xeon).", "rough r²SCAN relaxations of a search, in our DFT code, 7 runs (156 atoms): 402 to 1,051 s each on 4 vCPUs (AMD EPYC, Intel Xeon).", "r²SCAN saddle search and single point, in our DFT code, 4 runs (156 atoms): 169 to 546 s each on 8 vCPUs (AMD EPYC, Intel Xeon).", "single points in HSE06, DD-PBE0, HISS, with the search for lower states, in our DFT code, 6 runs (156 atoms): 42 to 98 s each on one H100.", "HSE06 saddle search and single point, in our DFT code, 3 runs (156 atoms): 30 to 37 s each on one H100.", "r²SCAN relaxation and single point, in our DFT code, 3 runs (156 atoms): 130 to 142 s each on 8 vCPUs (AMD EPYC).", "HSE06 relaxation and single point, in our DFT code, 3 runs (156 atoms): 28 to 39 s each on one H100.", "the whole cell's rough r²SCAN force constants, by finite differences, in our DFT code, 4 runs (156 atoms): 153 to 186 s each on one H100."]}